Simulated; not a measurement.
{"material": "F-43m BeSe(110) on Pnma CaSc₂O₄(101)", "family": "junctions of semiconductors and insulators", "design": {"substrate": "CaSc2O4", "film": "BeSe", "fit": 1}, "method": "One abrupt interface between two stoichiometric slabs in vacuum, at 0 K, with the film strained to the substrate. Indices are on the axes of each space group's standard setting. Each crystal was relaxed beforehand in r²SCAN+rVV10 in VASP. The learned potential PET-MAD ranked its faces and endings, and with D3 chose the arrangement, and but for magnetic metals and some other magnets set the film's thinning and inner displacements and each slab's far face, which DFT holds as they are. r²SCAN+rVV10 in our DFT code (PAW, 480 eV, dipole correction) relaxed up to 6 Å on each side of the interface, and the same atoms of each slab alone, for up to three pairs of endings. The values are those of the pair with the highest work of separation less the cost of its two cuts, which is the potential's less what the bare slabs gain in DFT. Band edges are those of the unstrained bulk crystals in HSE06, plus any spin–orbit shift from r²SCAN in VASP, lined up by the atoms' potentials in each slab's middle, and followed to the interface along any field there.", "check_against_measurements": {"summary": "The valence offsets were compared with published measurements on 103 pairs, whatever face was measured, and the conduction offsets on 40, many of them derived from measured gaps. They were 0.91 and 0.93 eV off (root mean square). Half of the valence offsets were within 0.38 eV, but 19 missed by over 1 eV, and the worst by 3.9 eV. Sorted afterwards, those with a face that is said to be made neutral by a partly filled plane, or with a warning of a field, did no better than predicting no change, and those with a gap of over 6 eV were about 1.2 eV off. The work and the dipole are unchecked. About a fifth of the library was added after this comparison: most of its magnets, ordered alloys and semimetals, every crystal of over 24 atoms, and those with Pr, Nd or a noble gas.", "properties": {"valence offset": {"bar": "missed, with a mean error in a change of 0.92 eV, against a bar of 0.35 and 1.76 for predicting no change", "least_change_taken_as_resolved": "0.95 eV"}, "conduction offset": {"bar": "missed, with a mean error in a change of 0.70 eV, against a bar of 0.35 and 1.42 for predicting no change", "least_change_taken_as_resolved": "0.95 eV"}}}, "known_limit": "Our DFT code often warns that a k-mesh, which is shifted off Γ, lacks the crystal's symmetry. For 107 bulk crystals with that warning, the HSE06 gaps were within 0.1 eV of VASP's. Its effect on the slabs is untested.", "warnings": ["Only those faces of CaSc₂O₄ that have small cells were tried, so it may have one of lower energy.", "Nothing tests how far the two crystals would react in time, or whether this interface could be grown. Other faces, endings or oxygen contents can give very different values."], "caution": "Some of these results are doubtful; see the notes after them.", "substrate": {"formula": "CaSc2O4", "space_group": "Pnma", "lattice_lengths_A": [9.422, 3.139, 11.103], "face": "(101)", "cells_in_the_ending": 1, "outer_planes_before_relaxing": "O₂, Sc at 0.6 Å, Ca at 1.0 Å, ScO at 1.5 Å (the cut goes through a plane of ScO₃, and leaves it partly filled, with O₂)", "on_the_relaxed_bare_face": "each element's outermost atom lies at a depth of 0.0 Å for O, 0.5 Å for Sc and 0.8 Å for Ca", "hse06_gap_eV": 5.2, "r2scan_rvv10_gap_without_spin_orbit_coupling_eV": 3.99, "spin_orbit_coupling_included": false, "bare_ionisation_energy_eV": 7.05, "bare_electron_affinity_eV": 1.86}, "film": {"formula": "BeSe", "space_group": "F-43m", "lattice_lengths_A": [5.156, 5.156, 5.156], "face": "(110)", "cells_in_the_ending": 1, "outer_planes_before_relaxing": "BeSe, BeSe at 1.8 Å", "on_the_relaxed_bare_face": "each element's outermost atom lies at a depth of 0.0 Å for Se and 0.6 Å for Be", "note": "The lattice lengths are the unstrained crystal's, and the bare levels the strained film's.", "hse06_gap_eV": 3.34, "r2scan_rvv10_gap_without_spin_orbit_coupling_eV": 3.06, "spin_orbit_coupling_included": true, "bare_ionisation_energy_eV": 6.31, "bare_electron_affinity_eV": 2.97}, "fit": "5 cells of BeSe(110) on 2 of CaSc₂O₄(101), with [1-12] along [010], in 91.4 Å² and 268 atoms; the film is strained by +2.3% and −4.9% in the plane and +0.0% along its normal", "values": {"valence_offset_eV": 2.37, "conduction_offset_eV": 0.51, "work_of_separation_J_per_m2": 0.73, "shortest_distance_across_A": 1.52, "interface_dipole_eV": 1.63, "alignment": "staggered (type II), with the lower conduction edge in CaSc₂O₄ and the higher valence edge in BeSe"}, "standard_errors": {}, "definitions": {"valence_offset_eV": "The film's valence edge less the substrate's.", "conduction_offset_eV": "The film's conduction edge less the substrate's.", "work_of_separation_J_per_m2": "The energy to part the interface into two relaxed slabs, with the film still strained.", "shortest_distance_across_A": "The shortest distance between an atom of the substrate and one of the film.", "interface_dipole_eV": "How far joining raises the film's levels against the substrate's, from where a common vacuum level puts them."}, "search": ["the learned potential PET-MAD, with D3's dispersion, relaxed 32 placings, and has a work of separation of 0.85 J/m² for this one", "CaSc₂O₄ ends, before relaxing and in one cell of its face, in O₂, Sc at 0.6 Å, Ca at 1.0 Å, ScO at 1.5 Å (the cut goes through a plane of ScO₃, and leaves it partly filled, with O₂)", "BeSe ends, before relaxing and in one cell of its face, in BeSe, BeSe at 1.8 Å"], "other_endings": [], "bonding": "shortest distance across 1.52 Å (Be–O, the film's atom first); contacts within 1.17 times their covalent radii and 0.7 Å of both atoms' shortest: Be–O 3.3 per nm² at 1.52–1.58 Å, Se–Ca 3.3 per nm² at 2.79–3.16 Å, Se–Sc 4.4 per nm² at 2.80–3.23 Å", "structure": {"cell_A": [[-6.279, 0.0, 0.0], [-3.139, -14.562, 0.0], [0.0, 0.0, 53.76]], "symbols": "O O Sc Ca O Sc O O Sc O O O Ca Sc Sc Ca O O O Sc O O Sc O Ca Sc O O O O Sc Ca O Sc O O Sc O O O Ca Sc Sc Ca O O O Sc O O Sc O Ca Sc O O O O Sc Ca O Sc O O Sc O O O Ca Sc Sc Ca O O O Sc O O Sc O Ca Sc O O O O Sc Ca O Sc O O Sc O O O Ca Sc Sc Ca O O O Sc O O Sc O Ca Sc O O O O Sc Ca O Sc O O Sc O O O Ca Sc Sc Ca O O O Sc O O Sc O Ca Sc O O O O Sc Ca O Sc O O Sc O O O Ca Sc Sc Ca O O O Sc O O Sc O Ca Sc O O Be Se Be Se Be Se Be Se Be Se Be Se Be Se Be Se Be Se Be Se Be Se Be Se Be Se Be Se Be Se Be Se Be Se Be Se Be Se Be Se Be Se Be Se Be Se Be Se Be Se Be Se Be Se Be Se Be Se Be Se Be Se Be Se Be Se Be Se Be Se Be Se Be Se Be Se Be Se Be Se Be Se Be Se Be Se Be Se Be Se Be Se Be Se Be Se Be Se Be Se", "substrate_atoms": 168, "positions_from_the_learned_potential_A": [[-5.5, -3.59, 7.0], [-5.5, -0.17, 7.2], [-3.93, -4.9, 7.48], [-3.93, -1.83, 7.52], [-5.5, -6.22, 8.05], [-5.49, -13.45, 8.52], [-5.49, -11.35, 8.71], [-3.93, -4.34, 9.39], [-3.92, -10.18, 9.34], [-5.49, -1.71, 9.63], [-3.92, -13.6, 9.83], [-5.49, -8.78, 9.82], [-3.93, -6.8, 9.73], [-5.5, -3.72, 10.46], [-3.93, -0.99, 10.84], [-5.49, -12.47, 11.38], [-3.92, -10.64, 11.29], [-5.5, -5.59, 11.53], [-3.93, -2.86, 11.74], [-5.49, -9.19, 11.95], [-5.49, -0.34, 12.04], [-3.92, -7.99, 12.32], [-3.92, -5.94, 12.9], [-3.92, -12.86, 13.09], [-5.49, -2.56, 13.48], [-5.49, -14.08, 13.92], [-5.49, -9.97, 13.96], [-3.92, -4.29, 14.19], [-5.49, -6.55, 14.24], [-3.92, -0.87, 14.47], [-3.92, -11.32, 14.51], [-3.92, -8.27, 14.95], [-5.49, -12.54, 15.34], [-5.49, -4.9, 15.53], [-5.49, -2.89, 16.11], [-3.92, -10.42, 16.41], [-3.92, -1.6, 16.46], [-5.49, -7.91, 16.75], [-3.92, -5.23, 16.95], [-5.49, -0.23, 17.08], [-3.92, -12.96, 17.15], [-5.49, -9.86, 17.61], [-3.92, -7.07, 18.0], [-5.49, -3.97, 18.46], [-3.92, -2.14, 18.53], [-5.49, -11.71, 18.66], [-3.92, -9.03, 18.87], [-5.49, -0.77, 19.15], [-5.49, -6.51, 19.21], [-3.92, -14.05, 19.51], [-3.92, -12.03, 20.08], [-3.92, -4.39, 20.28], [-5.49, -8.66, 20.66], [-5.49, -5.61, 21.1], [-5.49, -1.5, 21.14], [-3.92, -10.38, 21.37], [-5.49, -12.65, 21.43], [-3.92, -6.96, 21.66], [-3.92, -2.85, 21.7], [-3.92, -14.37, 22.14], [-5.49, -4.08, 22.52], [-5.49, -11.0, 22.71], [-5.47, -8.96, 23.36], [-3.95, -1.88, 23.51], [-3.9, -7.68, 23.64], [-5.49, -14.01, 24.01], [-3.91, -11.36, 24.15], [-5.48, -6.32, 24.32], [-3.97, -4.51, 24.2], [-5.48, -1.47, 24.79], [-3.89, -13.31, 25.25], [-5.34, -9.93, 25.64], [-3.88, -8.09, 25.79], [-5.54, -3.36, 25.83], [-3.92, -1.14, 26.29], [-5.45, -6.72, 26.32], [-5.46, -13.13, 26.57], [-3.91, -5.46, 26.84], [-3.67, -3.29, 26.97], [-3.65, -10.77, 27.19], [-5.7, -0.43, 27.75], [-5.02, -11.9, 28.09], [-5.21, -2.59, 28.62], [-4.19, -13.64, 28.89], [-2.36, -3.59, 7.0], [-2.36, -0.17, 7.2], [-7.07, -4.9, 7.48], [-0.79, -1.83, 7.52], [-2.36, -6.22, 8.05], [-8.63, -13.45, 8.52], [-8.63, -11.35, 8.71], [-7.07, -4.34, 9.39], [-7.06, -10.18, 9.34], [-2.35, -1.71, 9.63], [-7.06, -13.6, 9.83], [-2.35, -8.78, 9.82], [-7.07, -6.8, 9.73], [-2.36, -3.72, 10.46], [-0.79, -0.99, 10.84], [-8.63, -12.47, 11.38], [-7.06, -10.64, 11.29], [-2.36, -5.59, 11.53], [-0.79, -2.86, 11.74], [-2.36, -9.19, 11.95], [-2.35, -0.34, 12.04], [-7.06, -7.99, 12.32], [-7.06, -5.94, 12.9], [-7.06, -12.86, 13.09], [-2.35, -2.56, 13.48], [-8.63, -14.08, 13.92], [-2.35, -9.97, 13.96], [-7.06, -4.29, 14.19], [-2.35, -6.55, 14.24], [-0.78, -0.87, 14.47], [-7.06, -11.32, 14.51], [-7.06, -8.27, 14.95], [-8.63, -12.54, 15.34], [-2.35, -4.9, 15.53], [-2.35, -2.89, 16.11], [-7.06, -10.42, 16.41], [-0.78, -1.6, 16.46], [-2.35, -7.91, 16.75], [-7.06, -5.23, 16.95], [-2.35, -0.23, 17.08], [-7.06, -12.96, 17.15], [-2.35, -9.86, 17.61], [-7.06, -7.07, 18.0], [-2.35, -3.97, 18.46], [-0.78, -2.14, 18.53], [-8.63, -11.71, 18.66], [-7.06, -9.03, 18.87], [-2.35, -0.77, 19.15], [-2.35, -6.51, 19.21], [-7.06, -14.05, 19.51], [-7.06, -12.03, 20.08], [-7.06, -4.39, 20.28], [-2.35, -8.66, 20.66], [-2.35, -5.61, 21.1], [-2.35, -1.5, 21.14], [-7.06, -10.38, 21.37], [-8.63, -12.65, 21.43], [-7.06, -6.96, 21.66], [-0.78, -2.85, 21.7], [-7.06, -14.37, 22.14], [-2.35, -4.08, 22.52], [-8.63, -11.0, 22.71], [-2.34, -8.95, 23.34], [-0.76, -1.96, 23.55], [-7.04, -7.67, 23.66], [-8.58, -14.02, 24.05], [-7.06, -11.36, 24.02], [-2.34, -6.31, 24.29], [-7.08, -4.4, 24.35], [-2.35, -1.46, 24.77], [-7.03, -12.97, 25.31], [-2.28, -9.92, 25.56], [-7.03, -8.11, 25.79], [-2.5, -3.42, 25.38], [-0.78, -0.74, 26.01], [-2.35, -6.66, 26.26], [-8.55, -13.07, 26.65], [-7.04, -5.57, 26.81], [-6.65, -3.72, 27.61], [-6.95, -10.99, 26.69], [-2.46, -0.53, 27.97], [-8.17, -11.61, 28.1], [-1.96, -2.74, 27.84], [-6.47, -11.14, 29.21], [-8.35, -10.25, 46.19], [-2.12, -8.21, 46.76], [-7.41, -7.54, 44.89], [-3.46, -11.17, 44.82], [-2.38, -10.44, 43.0], [-2.19, -8.25, 43.02], [-7.41, -7.53, 41.2], [-3.46, -11.16, 41.2], [-2.39, -10.44, 39.37], [-2.2, -8.25, 39.37], [-7.41, -7.53, 37.55], [-3.46, -11.16, 37.55], [-2.39, -10.44, 35.73], [-2.2, -8.25, 35.73], [-7.41, -7.53, 33.91], [-3.46, -11.15, 33.96], [-2.37, -10.46, 32.15], [-2.21, -8.24, 32.07], [-7.1, -7.38, 30.64], [-3.46, -11.12, 30.39], [-6.46, -13.16, 46.19], [-6.52, -11.12, 46.76], [-5.53, -10.45, 44.89], [-7.85, -14.08, 44.82], [-6.77, -13.35, 43.0], [-6.59, -11.16, 43.02], [-5.52, -10.44, 41.2], [-7.85, -14.07, 41.2], [-6.78, -13.35, 39.37], [-6.6, -11.16, 39.37], [-5.52, -10.44, 37.55], [-7.85, -14.07, 37.55], [-6.78, -13.35, 35.73], [-6.6, -11.16, 35.73], [-5.52, -10.44, 33.95], [-7.83, -14.09, 33.88], [-6.72, -13.37, 32.05], [-6.61, -11.18, 32.21], [-5.73, -10.44, 30.33], [-7.69, -14.08, 30.13], [-1.44, -1.51, 46.19], [-4.63, -14.04, 46.76], [-3.64, -13.37, 44.89], [-2.83, -2.43, 44.82], [-1.75, -1.7, 43.0], [-4.7, -14.07, 43.02], [-3.64, -13.35, 41.2], [-2.83, -2.42, 41.2], [-1.76, -1.7, 39.37], [-4.71, -14.07, 39.37], [-3.64, -13.35, 37.55], [-2.83, -2.42, 37.55], [-1.76, -1.7, 35.73], [-4.71, -14.07, 35.73], [-3.62, -13.35, 33.92], [-2.84, -2.44, 33.99], [-1.73, -1.66, 32.26], [-4.65, -14.06, 32.12], [-3.57, -13.35, 30.24], [-2.76, -2.34, 30.52], [-5.84, -4.42, 46.19], [-5.89, -2.39, 46.76], [-4.9, -1.72, 44.89], [-7.22, -5.35, 44.82], [-6.15, -4.62, 43.0], [-5.96, -2.42, 43.02], [-4.9, -1.7, 41.2], [-7.22, -5.34, 41.2], [-6.15, -4.62, 39.37], [-5.97, -2.42, 39.37], [-4.9, -1.7, 37.55], [-7.22, -5.34, 37.55], [-6.15, -4.62, 35.73], [-5.97, -2.42, 35.73], [-4.89, -1.71, 33.89], [-7.22, -5.34, 33.89], [-6.17, -4.57, 32.06], [-5.96, -2.42, 32.04], [-4.85, -2.07, 30.05], [-7.19, -5.3, 30.14], [-3.95, -7.33, 46.19], [-4.0, -5.3, 46.76], [-3.02, -4.63, 44.89], [-5.34, -8.26, 44.82], [-4.26, -7.53, 43.0], [-4.08, -5.33, 43.02], [-3.01, -4.62, 41.2], [-5.34, -8.25, 41.2], [-4.27, -7.53, 39.37], [-4.08, -5.34, 39.37], [-3.01, -4.62, 37.55], [-5.34, -8.25, 37.55], [-4.27, -7.53, 35.73], [-4.08, -5.34, 35.73], [-3.02, -4.63, 33.93], [-5.33, -8.24, 33.87], [-4.31, -7.57, 31.95], [-4.12, -5.37, 32.09], [-2.71, -4.4, 30.8], [-5.3, -8.23, 30.04]], "relaxed_positions_A": [[-5.5, -3.59, 7.0], [-5.5, -0.17, 7.2], [-3.93, -4.9, 7.48], [-3.93, -1.83, 7.52], [-5.5, -6.22, 8.05], [-5.49, -13.45, 8.52], [-5.49, -11.35, 8.71], [-3.93, -4.34, 9.39], [-3.92, -10.18, 9.34], [-5.49, -1.71, 9.63], [-3.92, -13.6, 9.83], [-5.49, -8.78, 9.82], [-3.93, -6.8, 9.73], [-5.5, -3.72, 10.46], [-3.93, -0.99, 10.84], [-5.49, -12.47, 11.38], [-3.92, -10.64, 11.29], [-5.5, -5.59, 11.53], [-3.93, -2.86, 11.74], [-5.49, -9.19, 11.95], [-5.49, -0.34, 12.04], [-3.92, -7.99, 12.32], [-3.92, -5.94, 12.9], [-3.92, -12.86, 13.09], [-5.49, -2.56, 13.48], [-5.49, -14.08, 13.92], [-5.49, -9.97, 13.96], [-3.92, -4.29, 14.19], [-5.49, -6.55, 14.24], [-3.92, -0.87, 14.47], [-3.92, -11.32, 14.51], [-3.92, -8.27, 14.95], [-5.49, -12.54, 15.34], [-5.49, -4.9, 15.53], [-5.49, -2.89, 16.11], [-3.92, -10.42, 16.41], [-3.92, -1.6, 16.46], [-5.49, -7.91, 16.75], [-3.92, -5.23, 16.95], [-5.49, -0.23, 17.08], [-3.92, -12.96, 17.15], [-5.49, -9.86, 17.61], [-3.92, -7.07, 18.0], [-5.49, -3.97, 18.46], [-3.92, -2.14, 18.53], [-5.49, -11.71, 18.66], [-3.92, -9.03, 18.87], [-5.49, -0.77, 19.15], [-5.49, -6.51, 19.21], [-3.92, -14.05, 19.51], [-3.92, -12.03, 20.08], [-3.92, -4.39, 20.28], [-5.49, -8.66, 20.66], [-5.49, -5.61, 21.1], [-5.49, -1.5, 21.14], [-3.92, -10.38, 21.37], [-5.49, -12.65, 21.43], [-3.92, -6.96, 21.66], [-3.92, -2.85, 21.7], [-3.92, -14.37, 22.14], [-5.49, -4.08, 22.52], [-5.49, -11.0, 22.71], [-5.47, -8.96, 23.34], [-3.95, -1.89, 23.5], [-3.9, -7.68, 23.64], [-5.5, -14.01, 23.99], [-3.91, -11.37, 24.14], [-5.48, -6.32, 24.31], [-3.98, -4.5, 24.21], [-5.48, -1.47, 24.79], [-3.88, -13.3, 25.26], [-5.34, -9.94, 25.65], [-3.88, -8.09, 25.78], [-5.53, -3.35, 25.82], [-3.92, -1.12, 26.26], [-5.45, -6.73, 26.3], [-5.46, -13.12, 26.55], [-3.91, -5.45, 26.81], [-3.67, -3.29, 26.99], [-3.65, -10.78, 27.18], [-5.71, -0.43, 27.76], [-5.05, -11.89, 28.09], [-5.18, -2.6, 28.61], [-4.19, -13.63, 28.86], [-2.36, -3.59, 7.0], [-2.36, -0.17, 7.2], [-7.07, -4.9, 7.48], [-0.79, -1.83, 7.52], [-2.36, -6.22, 8.05], [-8.63, -13.45, 8.52], [-8.63, -11.35, 8.71], [-7.07, -4.34, 9.39], [-7.06, -10.18, 9.34], [-2.35, -1.71, 9.63], [-7.06, -13.6, 9.83], [-2.35, -8.78, 9.82], [-7.07, -6.8, 9.73], [-2.36, -3.72, 10.46], [-0.79, -0.99, 10.84], [-8.63, -12.47, 11.38], [-7.06, -10.64, 11.29], [-2.36, -5.59, 11.53], [-0.79, -2.86, 11.74], [-2.36, -9.19, 11.95], [-2.35, -0.34, 12.04], [-7.06, -7.99, 12.32], [-7.06, -5.94, 12.9], [-7.06, -12.86, 13.09], [-2.35, -2.56, 13.48], [-8.63, -14.08, 13.92], [-2.35, -9.97, 13.96], [-7.06, -4.29, 14.19], [-2.35, -6.55, 14.24], [-0.78, -0.87, 14.47], [-7.06, -11.32, 14.51], [-7.06, -8.27, 14.95], [-8.63, -12.54, 15.34], [-2.35, -4.9, 15.53], [-2.35, -2.89, 16.11], [-7.06, -10.42, 16.41], [-0.78, -1.6, 16.46], [-2.35, -7.91, 16.75], [-7.06, -5.23, 16.95], [-2.35, -0.23, 17.08], [-7.06, -12.96, 17.15], [-2.35, -9.86, 17.61], [-7.06, -7.07, 18.0], [-2.35, -3.97, 18.46], [-0.78, -2.14, 18.53], [-8.63, -11.71, 18.66], [-7.06, -9.03, 18.87], [-2.35, -0.77, 19.15], [-2.35, -6.51, 19.21], [-7.06, -14.05, 19.51], [-7.06, -12.03, 20.08], [-7.06, -4.39, 20.28], [-2.35, -8.66, 20.66], [-2.35, -5.61, 21.1], [-2.35, -1.5, 21.14], [-7.06, -10.38, 21.37], [-8.63, -12.65, 21.43], [-7.06, -6.96, 21.66], [-0.78, -2.85, 21.7], [-7.06, -14.37, 22.14], [-2.35, -4.08, 22.52], [-8.63, -11.0, 22.71], [-2.34, -8.95, 23.32], [-0.76, -1.96, 23.54], [-7.04, -7.67, 23.66], [-8.58, -14.02, 24.03], [-7.07, -11.37, 24.03], [-2.34, -6.31, 24.29], [-7.08, -4.39, 24.37], [-2.35, -1.46, 24.77], [-7.02, -13.01, 25.29], [-2.27, -9.93, 25.57], [-7.03, -8.11, 25.78], [-2.5, -3.41, 25.38], [-0.78, -0.73, 26.0], [-2.35, -6.67, 26.27], [-8.55, -13.08, 26.63], [-7.03, -5.55, 26.78], [-6.65, -3.73, 27.62], [-6.94, -10.98, 26.72], [-2.47, -0.52, 27.97], [-8.18, -11.62, 28.11], [-1.95, -2.72, 27.82], [-6.49, -11.17, 29.24], [-8.33, -10.25, 46.23], [-2.1, -8.21, 46.8], [-7.4, -7.54, 44.92], [-3.44, -11.17, 44.86], [-2.36, -10.44, 43.03], [-2.17, -8.25, 43.06], [-7.39, -7.53, 41.24], [-3.44, -11.16, 41.24], [-2.37, -10.44, 39.41], [-2.18, -8.25, 39.41], [-7.39, -7.53, 37.59], [-3.44, -11.16, 37.59], [-2.37, -10.44, 35.77], [-2.18, -8.25, 35.77], [-7.39, -7.53, 33.95], [-3.45, -11.15, 33.98], [-2.37, -10.46, 32.17], [-2.19, -8.25, 32.1], [-7.1, -7.37, 30.69], [-3.46, -11.11, 30.38], [-6.45, -13.16, 46.23], [-6.5, -11.13, 46.8], [-5.51, -10.46, 44.92], [-7.84, -14.09, 44.86], [-6.76, -13.36, 43.03], [-6.57, -11.16, 43.06], [-5.51, -10.44, 41.24], [-7.83, -14.08, 41.24], [-6.76, -13.36, 39.41], [-6.58, -11.16, 39.41], [-5.51, -10.44, 37.59], [-7.83, -14.08, 37.59], [-6.76, -13.36, 35.77], [-6.58, -11.16, 35.77], [-5.51, -10.44, 33.98], [-7.82, -14.09, 33.91], [-6.72, -13.38, 32.08], [-6.61, -11.18, 32.24], [-5.74, -10.46, 30.36], [-7.69, -14.09, 30.13], [-1.42, -1.51, 46.23], [-4.62, -14.04, 46.8], [-3.63, -13.37, 44.92], [-2.81, -2.44, 44.86], [-1.73, -1.71, 43.03], [-4.69, -14.07, 43.06], [-3.62, -13.36, 41.24], [-2.81, -2.43, 41.24], [-1.74, -1.71, 39.41], [-4.7, -14.08, 39.41], [-3.62, -13.36, 37.59], [-2.81, -2.43, 37.59], [-1.74, -1.71, 35.77], [-4.7, -14.08, 35.77], [-3.61, -13.35, 33.95], [-2.82, -2.44, 34.01], [-1.72, -1.65, 32.26], [-4.64, -14.05, 32.13], [-3.58, -13.35, 30.24], [-2.75, -2.34, 30.51], [-5.82, -4.42, 46.23], [-5.87, -2.39, 46.8], [-4.88, -1.72, 44.92], [-7.21, -5.35, 44.86], [-6.13, -4.62, 43.03], [-5.94, -2.42, 43.06], [-4.88, -1.71, 41.24], [-7.21, -5.34, 41.24], [-6.14, -4.62, 39.41], [-5.95, -2.43, 39.41], [-4.88, -1.71, 37.59], [-7.21, -5.34, 37.59], [-6.14, -4.62, 35.77], [-5.95, -2.43, 35.77], [-4.88, -1.71, 33.92], [-7.21, -5.34, 33.92], [-6.15, -4.57, 32.1], [-5.95, -2.41, 32.06], [-4.84, -2.07, 30.06], [-7.18, -5.29, 30.15], [-3.93, -7.34, 46.23], [-3.99, -5.3, 46.8], [-3.0, -4.63, 44.92], [-5.32, -8.26, 44.86], [-4.25, -7.53, 43.03], [-4.06, -5.34, 43.06], [-3.0, -4.62, 41.24], [-5.32, -8.25, 41.24], [-4.25, -7.53, 39.41], [-4.07, -5.34, 39.41], [-3.0, -4.62, 37.59], [-5.32, -8.25, 37.59], [-4.25, -7.53, 35.77], [-4.07, -5.34, 35.77], [-3.0, -4.62, 33.97], [-5.32, -8.24, 33.9], [-4.29, -7.57, 31.99], [-4.1, -5.37, 32.12], [-2.7, -4.4, 30.82], [-5.3, -8.25, 30.08]], "largest_force_eV_per_A": 0.051}, "notes_on_the_results": {"warnings": ["CaSc₂O₄'s bare levels, and so the dipole, are those of its partly filled plane, and may be far from a real surface's. So may the line-up, where the crystals hardly bond.", "The joined cell has rearranged, moving an atom of O in CaSc₂O₄ by 2.0 Å, and another search could end elsewhere.", "The crystals have begun to react or mix, and the values include that. These atoms have lost at least half of their shortest bonds to their own crystal, and are bonded to the other: 1 O of CaSc₂O₄ (from Sc to Be).", "Alone, the slab of CaSc₂O₄ has rearranged, moving an atom of O by 1.8 Å, much as in the joined cell. Its bare levels are that slab's, and the work is measured against it."]}, "run_times": ["structure search with the learned potential PET-MAD and D3 (268 atoms): 672 s on 16 vCPUs (AMD EPYC).", "r²SCAN+rVV10 potentials and edges of a bulk crystal in our DFT code, 2 runs (2 to 28 atoms): 5 to 17 s each on 16 vCPUs (Intel Xeon).", "HSE06 band edges of a bulk crystal in our DFT code (28 atoms): 17 s on 60 vCPUs (AMD EPYC).", "HSE06 band edges of a bulk crystal in our DFT code (2 atoms): 9 s on 16 vCPUs (AMD EPYC).", "r²SCAN+rVV10 relaxation of a slab in our DFT code, 3 runs (100 to 268 atoms): 101 to 1,993 s each on 16 vCPUs (Intel Xeon).", "r²SCAN+rVV10 single point of a slab in our DFT code, 3 runs (100 to 268 atoms): 97 to 549 s each on 16 vCPUs (Intel Xeon)."]}